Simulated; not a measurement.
{"formula": "Ca2NiPd3", "space_group": "R-3m", "property": "plasma frequency and Fermi velocity", "method": {"name": "r²SCAN", "program": "The DFT code and BoltzTraP2 26.3.1", "known_error": "In our tests on 28 metals, its plasma frequencies missed the measured ones by 13% in the median and were mostly too high, most of all in the magnets Fe and FeSn, at 1.7 and 2.6 times the measured."}, "notes": ["BoltzTraP2 interpolated the bands from 1469 irreducible k-points. The sums over the Fermi surface are at 300 K, without spin–orbit coupling. The plasma frequency is Drude's, unscreened. All electrons are taken to have one mean free path λ, which isn't calculated. Correlations that make electrons heavier are left out.", "These are the figures of the magnetic order that is given, and can change much with that order."], "caution": "The crystal's structure or ground state is in some doubt; see the notes after the results.", "values": {"plasma_frequency_eV": 3.55, "rms_fermi_velocity_1e5_m_per_s": 3.75, "resistivity_times_mean_free_path_1e-16_ohm_m2": 16.2, "lowest_plasma_frequency_eV": 3.43, "highest_plasma_frequency_eV": 3.78, "resistivity_times_mean_free_path_along_best_axis_1e-16_ohm_m2": 14.1, "resistivity_times_mean_free_path_along_worst_axis_1e-16_ohm_m2": 17.4, "spin_polarisation_of_current_percent": 0}, "structure": {"cell": {"a": 5.444, "c": 12.503}, "sites": [["Ca", "6c", 0, 0, 0.3727], ["Ni", "3a", 0, 0, 0], ["Pd", "9d", 0.5, 0, 0.5]], "relaxed_in": "r²SCAN", "starting_structure": "a guess, made by putting other elements into another crystal's structure, and relaxing or resizing it with learned potentials"}, "ground_state": {"method": "r²SCAN", "program": "dft", "energy_above_hull_meV_per_atom": 5, "magnetic_order": "ferromagnetic", "kind_of_order_is_decided_in_this_method": false}, "notes_on_the_results": {"notes": ["The plasma frequency is 3.43 eV in the ab plane and 3.78 along c, with a root mean square of 3.55.", "The resistivity times λ is 17.4 × 10⁻¹⁶ Ω m² in the ab plane and 14.1 along c, with a harmonic mean of 16.2.", "The mean plasma frequency is 2.52 eV for the majority spin and 2.51 eV for the minority spin, which add in squares. In these sums the two spins have 0.29 and 0.33 states per eV and atom, with root-mean-square velocities of 3.88 and 3.62 × 10⁵ m/s. With one relaxation time, the current's spin polarisation is 0%.", "The remaining notes are on the crystal's structure and ground state.", "The magnetic order is undecided, since the lowest states are too close to rank with confidence. DFT often gives a metal weak moments that the real one lacks, so this one's may not be real."]}, "run_times": {"this_property": ["r²SCAN single point with band energies, 8 runs (6 atoms, 1,024 k-points, spin-polarised): from 17 s (bands at 85 k-points) to 42 s (bands at 580 k-points) on 16 vCPUs (AMD EPYC), summing to 3.3 min.", "BoltzTraP2, band interpolation and Boltzmann transport, 4 runs (6 atoms, 12 bands): from 11 s (85 irreducible k-points) to 23 s (1,469 irreducible k-points) on 4 vCPUs (Intel Xeon), summing to 64 s.", "Together these used 58 vCPU-minutes."]}}